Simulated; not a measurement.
{"series": "Paramagnetic Pb on a cation's site, where that cation's formal charge and the defect's charge add to +3, with S = 1/2", "what_changes": "the host or the site, and with them perhaps the atom that holds the spin", "about": "These values are gathered from the members' own records, and the series may have further members that aren't given here. A pair of members is compared in the methods that have both. The methods disagree on it if two put it in opposite orders, each by more than any stated margin, and it's otherwise too close to tell if one is within that margin. Signs are counted likewise. A percentage is null where the mean size is within the margin. Agreement between methods doesn't show that they're right.", "quantities": [{"quantity": "the isotropic hyperfine coupling of ²⁰⁷Pb, in MHz", "methods_and_checks": ["These are calculated by DFT in VASP, in HSE06, a dielectric-dependent PBE0, r²SCAN and PBEsol, all at HSE06's static structure, with no spin–orbit coupling. Even in the hybrids, a small isotropic part can be off by tens of per cent or more for that reason, as each record's tests on radicals show. Each cell has one k-point. For the same spin density a coupling goes as 1/S. Against measured couplings, HSE06's median error in size was 7% for nuclei other than transition-metal guests' own, which passed our check, and 39% for those, which missed it: d³ and d⁵ ions were too small, and the d⁷ and d⁸ ions of Co, Ni and Cu too large."], "members": [{"member": "Pb_Al(0) in α-Al₂O₃", "HSE06": 42452.0, "DD-PBE0": 43571.0, "r²SCAN": 41990.0}, {"member": "Pb_Ga(0) in wurtzite GaN", "HSE06": 25158.0, "DD-PBE0": 24221.0, "r²SCAN": 24043.0}, {"member": "Pb_Ga(0) in β-Ga₂O₃", "note": "on site 2 of Ga's 2 kinds (6 O at a mean 2.00 Å in the crystal); never the lowest charge", "HSE06": 40037.0, "DD-PBE0": 40424.0, "r²SCAN": 38112.0}, {"member": "Pb_Hf(-1) in monoclinic HfO₂", "note": "never the lowest charge", "HSE06": 43817.0, "DD-PBE0": 43172.0, "r²SCAN": 42512.0}, {"member": "Pb_Mg(+1) in rock-salt MgO", "HSE06": 41607.0, "DD-PBE0": 43097.0, "r²SCAN": 41213.0}, {"member": "Pb_Si(-1) in α-quartz SiO₂", "HSE06": 32932.0, "DD-PBE0": 34750.0, "r²SCAN": 32222.0}, {"member": "Pb_Si(-1) in β-Si₃N₄", "note": "never the lowest charge", "HSE06": 33809.0, "DD-PBE0": 33812.0, "r²SCAN": 33796.0}, {"member": "Pb_Zn(+1) in wurtzite ZnO", "HSE06": 26655.0, "DD-PBE0": 26230.0, "r²SCAN": 24170.0}, {"member": "Pb_Zr(-1) in monoclinic ZrO₂", "note": "a small coupling of Zr is rough; never the lowest charge", "HSE06": 42928.0, "DD-PBE0": 41927.0, "r²SCAN": 41362.0}]}, {"quantity": "the net spin in the space that is nearer to the guest than to any other atom, in electrons", "methods_and_checks": ["These are calculated by DFT in VASP, in HSE06, a dielectric-dependent PBE0, r²SCAN and PBEsol, all at HSE06's static structure, with no spin–orbit coupling. Even in the hybrids, a small isotropic part can be off by tens of per cent or more for that reason, as each record's tests on radicals show. Each cell has one k-point. For the same spin density a coupling goes as 1/S. Against measured couplings, HSE06's median error in size was 7% for nuclei other than transition-metal guests' own, which passed our check, and 39% for those, which missed it: d³ and d⁵ ions were too small, and the d⁷ and d⁸ ions of Co, Ni and Cu too large."], "members": [{"member": "Pb_Al(0) in α-Al₂O₃", "HSE06": 0.34, "DD-PBE0": 0.348, "r²SCAN": 0.326, "PBEsol": 0.305}, {"member": "Pb_Ga(0) in wurtzite GaN", "HSE06": 0.19, "DD-PBE0": 0.188, "r²SCAN": 0.184, "PBEsol": 0.178}, {"member": "Pb_Ga(0) in β-Ga₂O₃", "note": "on site 2 of Ga's 2 kinds (6 O at a mean 2.00 Å in the crystal); never the lowest charge", "HSE06": 0.298, "DD-PBE0": 0.301, "r²SCAN": 0.275, "PBEsol": 0.244}, {"member": "Pb_Hf(-1) in monoclinic HfO₂", "note": "never the lowest charge", "HSE06": 0.346, "DD-PBE0": 0.34, "r²SCAN": 0.323, "PBEsol": 0.294}, {"member": "Pb_Mg(+1) in rock-salt MgO", "HSE06": 0.294, "DD-PBE0": 0.302, "r²SCAN": 0.282, "PBEsol": 0.262}, {"member": "Pb_Si(-1) in α-quartz SiO₂", "HSE06": 0.331, "DD-PBE0": 0.346, "r²SCAN": 0.319, "PBEsol": 0.301}, {"member": "Pb_Si(-1) in β-Si₃N₄", "note": "never the lowest charge", "HSE06": 0.293, "DD-PBE0": 0.293, "r²SCAN": 0.287, "PBEsol": 0.274}, {"member": "Pb_Zn(+1) in wurtzite ZnO", "HSE06": 0.22, "DD-PBE0": 0.218, "r²SCAN": 0.201, "PBEsol": 0.182}, {"member": "Pb_Zr(-1) in monoclinic ZrO₂", "note": "a small coupling of Zr is rough; never the lowest charge", "HSE06": 0.339, "DD-PBE0": 0.331, "r²SCAN": 0.314, "PBEsol": 0.285}], "agreement": {"margin": 0.02, "all methods": {"on_each_member's_sign": {"agree": 9, "disagree": 0}, "on_each_pair's_order": {"agree": 24, "disagree": 0, "too_close_to_tell": 12}}, "DD-PBE0 against HSE06": {"on_each_member's_sign": {"agree": 9, "disagree": 0}, "on_each_pair's_order": {"agree": 27, "disagree": 0, "too_close_to_tell": 9}, "mean_difference": 0.00178, "mean_absolute_difference_as_percent_of_the_mean_size": 2.0, "mean_absolute_difference_in_changes_between_members_as_percent_of_their_mean_size": 14.3}, "r²SCAN against HSE06": {"on_each_member's_sign": {"agree": 9, "disagree": 0}, "on_each_pair's_order": {"agree": 26, "disagree": 0, "too_close_to_tell": 10}, "mean_difference": -0.0156, "mean_absolute_difference_as_percent_of_the_mean_size": 5.3, "mean_absolute_difference_in_changes_between_members_as_percent_of_their_mean_size": 14.0}, "PBEsol against HSE06": {"on_each_member's_sign": {"agree": 9, "disagree": 0}, "on_each_pair's_order": {"agree": 24, "disagree": 0, "too_close_to_tell": 12}, "mean_difference": -0.0362, "mean_absolute_difference_as_percent_of_the_mean_size": 12.3, "mean_absolute_difference_in_changes_between_members_as_percent_of_their_mean_size": 29.0}}}]}